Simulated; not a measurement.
{"series": "Diffusion of Ti along the Σ7 (321)[-111] symmetric tilt boundary of metals", "what_changes": "the host", "about": "These values are gathered from the members' own records, and the series may have further members that aren't given here. A pair of members is compared in the methods that have both. The methods disagree on it if two put it in opposite orders, each by more than any stated margin, and it's otherwise too close to tell if one is within that margin. Signs are counted likewise. A percentage is null where the mean size is within the margin. Agreement between methods doesn't show that they're right.", "quantities": [{"quantity": "activation energy in the easiest direction, in eV", "methods_and_checks": ["r²SCAN forms and saddles in the DFT code, from a learned potential's search, with the other methods as single points on those structures, scaled to their own lattices. They're at 0 K, with one defect in a small periodic cell. Each activation energy counts from the lowest state in its own cell, so a boundary that binds the mover can have a higher one than the crystal and still carry more. H, B, C, N and O were made to travel only as interstitials. This sort missed its lab check, of activation energies in metals. Differences between guests in one metal were off by 0.41 eV, or 148% of their measured size. Differences between metals' self-diffusion were off by 0.50 eV, or 54% of their measured size. Most guests' measurements are of the triple product, which includes segregation, and were compared with the route's top over the guest in the perfect crystal. The median of three of our higher-energy boundaries stood for a polycrystal. Each was taken in its easiest direction, though a real polycrystal needs the harder ones too."], "members": [{"member": "Al (fcc)", "note": "For Ti in place of Al, with one Al vacancy, at the boundary: the host can rebuild around it into a structure that is 0.06 eV lower in r²SCAN, at the relaxations' settings. That was set aside, so its forms here are only metastable, and a route through rebuilt ones might have a lower top.", "r²SCAN": 1.55, "PBEsol": 1.51, "RPBE": 1.39}, {"member": "Cu (fcc)", "r²SCAN": 1.56, "PBEsol": 1.61, "RPBE": 1.38}, {"member": "Mo (bcc)", "r²SCAN": 2.43, "PBEsol": 2.37, "RPBE": 2.36}, {"member": "Rh (fcc)", "r²SCAN": 1.93, "PBEsol": 1.98, "RPBE": 1.71}, {"member": "W (bcc)", "r²SCAN": 2.84, "PBEsol": 2.69, "RPBE": 2.73}, {"member": "Ir (fcc)", "r²SCAN": 2.74, "PBEsol": 2.88, "RPBE": 2.52}], "agreement": {"margin": 0.05, "all methods": {"on_each_member's_sign": {"agree": 6, "disagree": 0}, "on_each_pair's_order": {"agree": 13, "disagree": 1, "too_close_to_tell": 1}}, "PBEsol against r²SCAN": {"on_each_member's_sign": {"agree": 6, "disagree": 0}, "on_each_pair's_order": {"agree": 13, "disagree": 1, "too_close_to_tell": 1}, "mean_difference": -0.00167, "mean_absolute_difference_as_percent_of_the_mean_size": 3.8, "mean_absolute_difference_in_changes_between_members_as_percent_of_their_mean_size": 17.8}, "RPBE against r²SCAN": {"on_each_member's_sign": {"agree": 6, "disagree": 0}, "on_each_pair's_order": {"agree": 14, "disagree": 0, "too_close_to_tell": 1}, "mean_difference": -0.16, "mean_absolute_difference_as_percent_of_the_mean_size": 7.4, "mean_absolute_difference_in_changes_between_members_as_percent_of_their_mean_size": 10.5}}}, {"quantity": "segregation energy of the lowest state, in eV (negative where it's bound)", "methods_and_checks": [{"for": ["Al (fcc)"], "about": "r²SCAN forms and saddles in the DFT code, from a learned potential's search, with the other methods as single points on those structures, scaled to their own lattices. They're at 0 K, with one defect in a small periodic cell. Each activation energy counts from the lowest state in its own cell, so a boundary that binds the mover can have a higher one than the crystal and still carry more. H, B, C, N and O were made to travel only as interstitials. This sort missed its lab check, of activation energies in metals. Differences between guests in one metal were off by 0.41 eV, or 148% of their measured size. Differences between metals' self-diffusion were off by 0.50 eV, or 54% of their measured size. Most guests' measurements are of the triple product, which includes segregation, and were compared with the route's top over the guest in the perfect crystal. The median of three of our higher-energy boundaries stood for a polycrystal. Each was taken in its easiest direction, though a real polycrystal needs the harder ones too. The perfect crystal's energy, from which a segregation energy counts, is corrected to a cell of 256 sites, by r²SCAN's change there, in every method. Ti in Al still feels its images in these cells. "}, {"for": ["Cu (fcc)", "Mo (bcc)", "Rh (fcc)", "W (bcc)", "Ir (fcc)"], "about": "r²SCAN forms and saddles in the DFT code, from a learned potential's search, with the other methods as single points on those structures, scaled to their own lattices. They're at 0 K, with one defect in a small periodic cell. Each activation energy counts from the lowest state in its own cell, so a boundary that binds the mover can have a higher one than the crystal and still carry more. H, B, C, N and O were made to travel only as interstitials. This sort missed its lab check, of activation energies in metals. Differences between guests in one metal were off by 0.41 eV, or 148% of their measured size. Differences between metals' self-diffusion were off by 0.50 eV, or 54% of their measured size. Most guests' measurements are of the triple product, which includes segregation, and were compared with the route's top over the guest in the perfect crystal. The median of three of our higher-energy boundaries stood for a polycrystal. Each was taken in its easiest direction, though a real polycrystal needs the harder ones too."}], "members": [{"member": "Al (fcc)", "note": "For Ti in place of Al, with one Al vacancy, at the boundary: the host can rebuild around it into a structure that is 0.06 eV lower in r²SCAN, at the relaxations' settings. That was set aside, so its forms here are only metastable, and a route through rebuilt ones might have a lower top.", "r²SCAN": -0.04, "PBEsol": 0.0, "RPBE": 0.01}, {"member": "Cu (fcc)", "r²SCAN": -0.58, "PBEsol": -0.58, "RPBE": -0.47}, {"member": "Mo (bcc)", "r²SCAN": 0.02, "PBEsol": 0.04, "RPBE": 0.0}, {"member": "Rh (fcc)", "r²SCAN": -0.03, "PBEsol": -0.08, "RPBE": -0.03}, {"member": "W (bcc)", "r²SCAN": -0.04, "PBEsol": 0.03, "RPBE": -0.02}, {"member": "Ir (fcc)", "r²SCAN": -0.03, "PBEsol": -0.04, "RPBE": -0.04}], "agreement": {"margin": 0.05, "all methods": {"on_each_member's_sign": {"agree": 1, "disagree": 0, "too_close_to_tell": 5}, "on_each_pair's_order": {"agree": 5, "disagree": 0, "too_close_to_tell": 10}}, "PBEsol against r²SCAN": {"on_each_member's_sign": {"agree": 1, "disagree": 0, "too_close_to_tell": 5}, "on_each_pair's_order": {"agree": 5, "disagree": 0, "too_close_to_tell": 10}, "mean_difference": 0.0117, "mean_absolute_difference_as_percent_of_the_mean_size": 25.7, "mean_absolute_difference_in_changes_between_members_as_percent_of_their_mean_size": 25.3}, "RPBE against r²SCAN": {"on_each_member's_sign": {"agree": 1, "disagree": 0, "too_close_to_tell": 5}, "on_each_pair's_order": {"agree": 5, "disagree": 0, "too_close_to_tell": 10}, "mean_difference": 0.025, "mean_absolute_difference_as_percent_of_the_mean_size": 28.4, "mean_absolute_difference_in_changes_between_members_as_percent_of_their_mean_size": 28.0}}}, {"quantity": "activation energy in the easiest direction less the perfect crystal's, in eV", "methods_and_checks": ["r²SCAN forms and saddles in the DFT code, from a learned potential's search, with the other methods as single points on those structures, scaled to their own lattices. They're at 0 K, with one defect in a small periodic cell. Each activation energy counts from the lowest state in its own cell, so a boundary that binds the mover can have a higher one than the crystal and still carry more. H, B, C, N and O were made to travel only as interstitials. This sort missed its lab check, of activation energies in metals. Differences between guests in one metal were off by 0.41 eV, or 148% of their measured size. Differences between metals' self-diffusion were off by 0.50 eV, or 54% of their measured size. Most guests' measurements are of the triple product, which includes segregation, and were compared with the route's top over the guest in the perfect crystal. The median of three of our higher-energy boundaries stood for a polycrystal. Each was taken in its easiest direction, though a real polycrystal needs the harder ones too."], "members": [{"member": "Al (fcc)", "note": "For Ti in place of Al, with one Al vacancy, at the boundary: the host can rebuild around it into a structure that is 0.06 eV lower in r²SCAN, at the relaxations' settings. That was set aside, so its forms here are only metastable, and a route through rebuilt ones might have a lower top.", "r²SCAN": -0.77, "PBEsol": -0.75, "RPBE": -0.67}, {"member": "Cu (fcc)", "r²SCAN": -0.31, "PBEsol": -0.36, "RPBE": -0.24}, {"member": "Mo (bcc)", "r²SCAN": -2.13, "PBEsol": -2.01, "RPBE": -1.73}, {"member": "Rh (fcc)", "r²SCAN": -1.79, "PBEsol": -2.09, "RPBE": -1.74}, {"member": "W (bcc)", "r²SCAN": -2.73, "PBEsol": -2.6, "RPBE": -2.25}, {"member": "Ir (fcc)", "r²SCAN": -1.7, "PBEsol": -1.91, "RPBE": -1.64}], "agreement": {"margin": 0.05, "all methods": {"on_each_member's_sign": {"agree": 6, "disagree": 0}, "on_each_pair's_order": {"agree": 14, "disagree": 1}}, "PBEsol against r²SCAN": {"on_each_member's_sign": {"agree": 6, "disagree": 0}, "on_each_pair's_order": {"agree": 14, "disagree": 1}, "mean_difference": -0.0483, "mean_absolute_difference_as_percent_of_the_mean_size": 8.8, "mean_absolute_difference_in_changes_between_members_as_percent_of_their_mean_size": 19.7}, "RPBE against r²SCAN": {"on_each_member's_sign": {"agree": 6, "disagree": 0}, "on_each_pair's_order": {"agree": 14, "disagree": 0, "too_close_to_tell": 1}, "mean_difference": 0.193, "mean_absolute_difference_as_percent_of_the_mean_size": 12.3, "mean_absolute_difference_in_changes_between_members_as_percent_of_their_mean_size": 19.7}}}, {"quantity": "activation energy of that mover's dilute flux in the easiest direction less the perfect crystal's, in eV (with the segregation energy counted)", "methods_and_checks": [{"for": ["Al (fcc)"], "about": "r²SCAN forms and saddles in the DFT code, from a learned potential's search, with the other methods as single points on those structures, scaled to their own lattices. They're at 0 K, with one defect in a small periodic cell. Each activation energy counts from the lowest state in its own cell, so a boundary that binds the mover can have a higher one than the crystal and still carry more. H, B, C, N and O were made to travel only as interstitials. This sort missed its lab check, of activation energies in metals. Differences between guests in one metal were off by 0.41 eV, or 148% of their measured size. Differences between metals' self-diffusion were off by 0.50 eV, or 54% of their measured size. Most guests' measurements are of the triple product, which includes segregation, and were compared with the route's top over the guest in the perfect crystal. The median of three of our higher-energy boundaries stood for a polycrystal. Each was taken in its easiest direction, though a real polycrystal needs the harder ones too. The perfect crystal's energy, from which a segregation energy counts, is corrected to a cell of 256 sites, by r²SCAN's change there, in every method. Ti in Al still feels its images in these cells. "}, {"for": ["Cu (fcc)", "Mo (bcc)", "Rh (fcc)", "W (bcc)", "Ir (fcc)"], "about": "r²SCAN forms and saddles in the DFT code, from a learned potential's search, with the other methods as single points on those structures, scaled to their own lattices. They're at 0 K, with one defect in a small periodic cell. Each activation energy counts from the lowest state in its own cell, so a boundary that binds the mover can have a higher one than the crystal and still carry more. H, B, C, N and O were made to travel only as interstitials. This sort missed its lab check, of activation energies in metals. Differences between guests in one metal were off by 0.41 eV, or 148% of their measured size. Differences between metals' self-diffusion were off by 0.50 eV, or 54% of their measured size. Most guests' measurements are of the triple product, which includes segregation, and were compared with the route's top over the guest in the perfect crystal. The median of three of our higher-energy boundaries stood for a polycrystal. Each was taken in its easiest direction, though a real polycrystal needs the harder ones too."}], "members": [{"member": "Al (fcc)", "note": "For Ti in place of Al, with one Al vacancy, at the boundary: the host can rebuild around it into a structure that is 0.06 eV lower in r²SCAN, at the relaxations' settings. That was set aside, so its forms here are only metastable, and a route through rebuilt ones might have a lower top.", "r²SCAN": -0.81, "PBEsol": -0.75, "RPBE": -0.66}, {"member": "Cu (fcc)", "r²SCAN": -0.89, "PBEsol": -0.94, "RPBE": -0.71}, {"member": "Mo (bcc)", "r²SCAN": -2.11, "PBEsol": -1.97, "RPBE": -1.73}, {"member": "Rh (fcc)", "r²SCAN": -1.82, "PBEsol": -2.17, "RPBE": -1.77}, {"member": "W (bcc)", "r²SCAN": -2.77, "PBEsol": -2.58, "RPBE": -2.27}, {"member": "Ir (fcc)", "r²SCAN": -1.72, "PBEsol": -1.95, "RPBE": -1.68}], "agreement": {"margin": 0.05, "all methods": {"on_each_member's_sign": {"agree": 6, "disagree": 0}, "on_each_pair's_order": {"agree": 12, "disagree": 1, "too_close_to_tell": 2}}, "PBEsol against r²SCAN": {"on_each_member's_sign": {"agree": 6, "disagree": 0}, "on_each_pair's_order": {"agree": 13, "disagree": 1, "too_close_to_tell": 1}, "mean_difference": -0.04, "mean_absolute_difference_as_percent_of_the_mean_size": 10.1, "mean_absolute_difference_in_changes_between_members_as_percent_of_their_mean_size": 28.9}, "RPBE against r²SCAN": {"on_each_member's_sign": {"agree": 6, "disagree": 0}, "on_each_pair's_order": {"agree": 12, "disagree": 0, "too_close_to_tell": 3}, "mean_difference": 0.217, "mean_absolute_difference_as_percent_of_the_mean_size": 12.8, "mean_absolute_difference_in_changes_between_members_as_percent_of_their_mean_size": 24.5}}}]}